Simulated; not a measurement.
{"series": "On chlorides, heavier halides and chlorinated surfaces, a metal atom takes 1 NMe₃", "what_changes": "the surface", "about": "These values are gathered from the members' own records, and the series may have further members that aren't given here. A pair of members is compared in the methods that have both. The methods disagree on it if two put it in opposite orders, each by more than any stated margin, and it's otherwise too close to tell if one is within that margin. Signs are counted likewise. A percentage is null where the mean size is within the margin. Agreement between methods doesn't show that they're right.", "quantities": [{"quantity": "the energy to take up the last ligand, in eV"}, {"quantity": "the energy for the atom to leave with its ligands, in eV"}, {"quantity": "the energy of the whole removal from this site, in eV"}, {"quantity": "the energy of the whole removal from the bulk crystal, in eV", "methods_and_checks": ["A model of a step in thermal atomic layer etching. Materials and reagents are varied systematically, so this pair needn't be a known or workable etch. Each value is the energy of its equation's right side less the left, so a large positive one is a very unfavourable step. What isn't in square brackets is a gas. Each gas is the one written molecule, though some would condense or form dimers, as those of Al and Ga do strongly. Plane-wave PAW DFT, with no zero-point terms. Learned potentials proposed the structures, r²SCAN+rVV10 converged them, and any other method is a single point on those. RPBE has no dispersion term, so can put a state that dispersion binds, as it does a large adsorbed molecule, far too high. This sort of step hasn't been checked against measurements on surfaces. With two or more ligands on the atom, one search alone can miss a far lower form. "], "members": [{"member": "CoCl₂(10-14)", "note": "[Co's share of the crystal] + NMe₃ → CoCl₂(NMe₃). It doesn't depend on the face.", "r²SCAN+rVV10": 0.87, "HSE06-D3(BJ)": 1.01, "rev-vdW-DF2": 0.59, "RPBE": -0.09, "ωB97M-V": 1.02}, {"member": "CoCl₂(10-14) with one added CoCl₂ unit", "note": "[Co's share of the crystal] + NMe₃ → CoCl₂(NMe₃). It doesn't depend on the face.", "r²SCAN+rVV10": 0.87, "HSE06-D3(BJ)": 1.01, "rev-vdW-DF2": 0.59, "RPBE": -0.09, "ωB97M-V": 1.02}, {"member": "CuCl(110)", "note": "[Cu's share of the crystal] + NMe₃ → CuCl(NMe₃). It doesn't depend on the face. Its own record lists a doubt.", "r²SCAN+rVV10": 0.5, "HSE06-D3(BJ)": 0.71, "rev-vdW-DF2": 0.28, "RPBE": -0.21, "ωB97M-V": 0.48}, {"member": "CuCl₂(001)", "note": "[Cu's share of the crystal] + NMe₃ → CuCl₂(NMe₃). It doesn't depend on the face.", "r²SCAN+rVV10": 0.44, "HSE06-D3(BJ)": 0.58, "rev-vdW-DF2": 0.31, "RPBE": -0.3}, {"member": "LaCl₃(10-10)", "note": "[La's share of the crystal] + NMe₃ → LaCl₃(NMe₃). It doesn't depend on the face.", "r²SCAN+rVV10": 2.01, "HSE06-D3(BJ)": 2.17, "rev-vdW-DF2": 1.79, "RPBE": 0.56, "ωB97M-V": 2.26}, {"member": "MgCl₂(10-14)", "note": "[Mg's share of the crystal] + NMe₃ → MgCl₂(NMe₃). It doesn't depend on the face.", "r²SCAN+rVV10": 1.29, "HSE06-D3(BJ)": 1.4, "rev-vdW-DF2": 1.14, "RPBE": 0.55, "ωB97M-V": 1.31}, {"member": "MnCl₂(10-14)", "note": "[Mn's share of the crystal] + NMe₃ → MnCl₂(NMe₃). It doesn't depend on the face.", "r²SCAN+rVV10": 1.08, "HSE06-D3(BJ)": 1.24, "rev-vdW-DF2": 0.82, "ωB97M-V": 1.22}, {"member": "NiCl₂(10-14)", "note": "[Ni's share of the crystal] + NMe₃ → NiCl₂(NMe₃). It doesn't depend on the face.", "r²SCAN+rVV10": 1.13, "HSE06-D3(BJ)": 1.17, "rev-vdW-DF2": 0.85, "RPBE": 0.12, "ωB97M-V": 1.17}, {"member": "NiCl₂(10-14) with one added NiCl₂ unit", "note": "[Ni's share of the crystal] + NMe₃ → NiCl₂(NMe₃). It doesn't depend on the face.", "r²SCAN+rVV10": 1.13, "HSE06-D3(BJ)": 1.17, "rev-vdW-DF2": 0.85, "RPBE": 0.12, "ωB97M-V": 1.17}, {"member": "α-PdCl₂(110)", "note": "[Pd's share of the crystal] + NMe₃ → PdCl₂(NMe₃). It doesn't depend on the face.", "r²SCAN+rVV10": 1.08, "HSE06-D3(BJ)": 1.23, "rev-vdW-DF2": 0.97, "RPBE": 0.3}, {"member": "δ-ZnCl₂(100)", "note": "[Zn's share of the crystal] + NMe₃ → ZnCl₂(NMe₃). It doesn't depend on the face.", "r²SCAN+rVV10": 0.45, "HSE06-D3(BJ)": 0.54, "RPBE": -0.14, "ωB97M-V": 0.45}]}]}